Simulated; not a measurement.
{"formula": "YAl2B28", "space_group": "P1", "property": "effective masses", "method": {"name": "r²SCAN without spin–orbit coupling or phonons, as the bare bands' conductivity masses, averaged over each edge's carriers at 300 K", "program": "The DFT code and BoltzTraP2 26.3.1"}, "notes": ["A carrier's mass is the harmonic mean over directions.", "The distance to the next band is the least at one k-point, among the states within 0.1 eV of the edge.", "The calculated cell is nearly 2 copies of a smaller one. That folds the bands, so the next band can be the same one, brought from another wavevector.", "The remaining notes are on the crystal's structure and ground state.", "In an intermetallic compound, boride, carbide or silicide of a transition metal, the gap in r²SCAN can be too wide as well as too narrow."], "caution": "Some of these results are doubtful; see the notes after them.", "values": {"electron_mass_mₑ": 0.64, "electron_masses_by_direction_mₑ": {"at 20° from b": 0.36, "at 7° from a": 0.62, "at 10° from the normal to the ab plane": 3.8}, "electron_density_of_states_mass_mₑ": 1.4, "effective_density_of_conduction_states_at_300_K_per_cm3": 4e+19, "distance_to_the_next_conduction_band_eV": 0.54, "hole_mass_mₑ": 1.8, "hole_masses_by_direction_mₑ": {"at 7° from [1−11]": 1.0, "at 22° from the normal to the bc plane": 2.0, "at 21° from [011]": 4.2}, "hole_density_of_states_mass_mₑ": 3.0, "effective_density_of_valence_states_at_300_K_per_cm3": 1.3e+20, "distance_to_the_next_valence_band_eV": 1.03}, "structure": {"cell": {"a": 7.227, "b": 7.249, "c": 10.932, "alpha": 103.43, "beta": 100.67, "gamma": 111.29}, "sites": [["Y", "1a", -0.0007, -0.0007, -0.0007], ["Y", "1a", 0.2007, 0.4984, 0.2992], ["Al", "1a", 0.5711, 0.202, 0.6298], ["Al", "1a", 0.5949, 0.4859, 0.8881], ["Al", "1a", 0.6121, 0.7667, 0.1566], ["Al", "1a", 0.9512, 0.4698, 0.5153], ["B", "1a", 0.2022, 0.6071, 0.7824], ["B", "1a", 0.1977, 0.1057, 0.2831], ["B", "1a", 0.2022, 0.2617, 0.4455], ["B", "1a", 0.2039, 0.7635, 0.9433], ["B", "1a", 0.2198, 0.1201, 0.5576], ["B", "1a", 0.221, 0.3717, 0.806], ["B", "1a", 0.2252, 0.6204, 0.0612], ["B", "1a", 0.2236, 0.8741, 0.3079], ["B", "1a", 0.2307, 0.3756, 0.9745], ["B", "1a", 0.2351, 0.8781, 0.4747], ["B", "1a", 0.3532, 0.6162, 0.9376], ["B", "1a", 0.3562, 0.1172, 0.4334], ["B", "1a", 0.3682, 0.2854, 0.7178], ["B", "1a", 0.3751, 0.689, 0.6929], ["B", "1a", 0.3826, 0.5296, 0.5379], ["B", "1a", 0.3749, 0.1906, 0.193], ["B", "1a", 0.3779, 0.0287, 0.0335], ["B", "1a", 0.3763, 0.7958, 0.2231], ["B", "1a", 0.399, 0.2901, 0.0582], ["B", "1a", 0.4045, 0.7935, 0.5598], ["B", "1a", 0.5198, 0.5296, 0.6877], ["B", "1a", 0.5131, 0.0292, 0.1907], ["B", "1a", 0.5603, 0.1982, 0.9757], ["B", "1a", 0.5602, 0.453, 0.2287], ["B", "1a", 0.5622, 0.9493, 0.728], ["B", "1a", 0.5707, 0.7035, 0.4811], ["B", "1a", 0.5683, 0.1862, 0.8172], ["B", "1a", 0.5723, 0.698, 0.3217], ["B", "1a", 0.6196, 0.7907, 0.9684], ["B", "1a", 0.6312, 0.7819, 0.8066], ["B", "1a", 0.6248, 0.2897, 0.4677], ["B", "1a", 0.6308, 0.033, 0.0595], ["B", "1a", 0.6421, 0.5354, 0.5614], ["B", "1a", 0.6282, 0.2814, 0.3093], ["B", "1a", 0.6754, 0.4516, 0.0978], ["B", "1a", 0.6866, 0.9552, 0.5987], ["B", "1a", 0.7911, 0.1907, 0.2289], ["B", "1a", 0.8025, 0.6964, 0.7294], ["B", "1a", 0.8145, 0.4556, 0.2538], ["B", "1a", 0.8222, 0.6888, 0.0691], ["B", "1a", 0.8188, 0.2937, 0.0945], ["B", "1a", 0.8219, 0.192, 0.5659], ["B", "1a", 0.8234, 0.9557, 0.7515], ["B", "1a", 0.829, 0.7963, 0.5951], ["B", "1a", 0.8414, 0.3679, 0.8488], ["B", "1a", 0.8388, 0.8665, 0.3533], ["B", "1a", 0.9608, 0.1072, 0.3129], ["B", "1a", 0.9678, 0.6113, 0.8126], ["B", "1a", 0.9715, 0.1093, 0.4802], ["B", "1a", 0.9734, 0.3659, 0.7272], ["B", "1a", 0.9759, 0.6096, 0.9792], ["B", "1a", 0.9736, 0.865, 0.23], ["B", "1a", 0.9944, 0.2223, 0.8417], ["B", "1a", 0.9923, 0.7235, 0.3434], ["B", "1a", 0.9961, 0.3803, 0.0039], ["B", "1a", 0.9971, 0.878, 0.5039]], "relaxed_in": "r²SCAN", "starting_structure": "a guess, made by putting other elements into another crystal's structure, and relaxing or resizing it with learned potentials"}, "ground_state": {"method": "r²SCAN", "program": "dft", "energy_above_hull_meV_per_atom": 0, "magnetic_order": "none"}, "notes_on_the_results": {"notes": ["The gap of these bands, 0.16 eV, is well under HSE06's with spin–orbit coupling, 0.40, so their edges may be other states than the real ones, or have other shapes.", "The remaining notes are on the crystal's structure and ground state.", "The crystal's relaxation moved far from the starting structure."], "on_the_method": {"known_error": "These bands' gap is far from HSE06's, which our tests don't cover, and a light band's mass can then be off by a factor of two or more."}}, "run_times": {"this_property": ["r²SCAN single point with band energies, 5 runs (62 atoms, 60 k-points): from 51 s (bands at 68 k-points) to 1.7 min (bands at 320 k-points) on 16 vCPUs (AMD EPYC), summing to 6.6 min.", "BoltzTraP2, band interpolation and Boltzmann transport (62 atoms, 2 bands, 593 irreducible k-points): 8 s on 4 vCPUs (AMD EPYC).", "Together these used 1.8 vCPU-hours."]}}